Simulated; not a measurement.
{"series": "Adsorption of the compounds MCl4 on GaN(10-10), with one F on each top Ga and one H on each top N", "what_changes": "the central atom M", "about": "These values are gathered from the members' own records, and the series may have further members that aren't given here. A pair of members is compared in the methods that have both. The methods disagree on it if two put it in opposite orders, each by more than any stated margin, and it's otherwise too close to tell if one is within that margin. Signs are counted likewise. A percentage is null where the mean size is within the margin. Agreement between methods doesn't show that they're right.", "quantities": [{"quantity": "adsorption energy, in eV", "methods_and_checks": ["Plane-wave PAW DFT, with one adsorbate in a periodic slab's cell. A learned potential proposed the poses, r²SCAN+rVV10 relaxed the best, and the other functionals took its lowest structure, which they relaxed again on metals and left as it was elsewhere, so another form may be lower in them. Each value is for the lowest structure found in which the adsorbate stays whole, counted from the clean slab and the free adsorbate, and is negative for binding. A member that reacted in every start, or in effect in its lowest structure, is missing. Reactions weren't searched for and no barrier was calculated, so a member with no remark on a lower product may be only metastable too. Members can also differ in their cell, as each one's coverage shows, and unlike surfaces in their slab's thickness and in how fully they're ended."], "members": [{"member": "SiCl4", "note": "1.0 per nm²; no bond to the surface; the search also met a lower product of a reaction, at -1.43 eV in r²SCAN+rVV10; its class is unchecked against measurements", "r²SCAN+rVV10": -0.51, "rev-vdW-DF2": -0.39, "RPBE-D3": -0.44, "HSE06-D3": -0.57, "ωB97M-V": -0.54}, {"member": "TiCl4", "note": "1.0 per nm²; Ti bonded to the surface's F at 2.21 Å, hydrogen-bonded; the search also met a lower product of a reaction, at -1.72 eV in r²SCAN+rVV10; its class is unchecked against measurements", "r²SCAN+rVV10": -1.11, "rev-vdW-DF2": -0.79, "RPBE-D3": -0.76, "HSE06-D3": -1.18, "ωB97M-V": -1.15}, {"member": "ZrCl4", "note": "1.0 per nm²; Zr bonded to the surface's F at 2.29 Å, hydrogen-bonded; the search also met a lower product of a reaction, at -1.71 eV in r²SCAN+rVV10; its class is unchecked against measurements", "r²SCAN+rVV10": -1.68, "rev-vdW-DF2": -1.32, "RPBE-D3": -1.23, "HSE06-D3": -1.75, "ωB97M-V": -1.78}, {"member": "HfCl4", "note": "1.0 per nm²; Hf bonded to the surface's F at 2.26 Å, hydrogen-bonded; the search also met a lower product of a reaction, at -1.72 eV in r²SCAN+rVV10; its class is unchecked against measurements", "r²SCAN+rVV10": -1.68, "rev-vdW-DF2": -1.31, "RPBE-D3": -1.2, "HSE06-D3": -1.74, "ωB97M-V": -1.78}], "agreement": {"margin": 0.05, "all methods": {"on_each_member's_sign": {"agree": 4, "disagree": 0}, "on_each_pair's_order": {"agree": 5, "disagree": 0, "too_close_to_tell": 1}}, "rev-vdW-DF2 against r²SCAN+rVV10": {"on_each_member's_sign": {"agree": 4, "disagree": 0}, "on_each_pair's_order": {"agree": 5, "disagree": 0, "too_close_to_tell": 1}, "mean_difference": 0.292, "mean_absolute_difference_as_percent_of_the_mean_size": 23.5, "mean_absolute_difference_in_changes_between_members_as_percent_of_their_mean_size": 19.4}, "RPBE-D3 against r²SCAN+rVV10": {"on_each_member's_sign": {"agree": 4, "disagree": 0}, "on_each_pair's_order": {"agree": 5, "disagree": 0, "too_close_to_tell": 1}, "mean_difference": 0.338, "mean_absolute_difference_as_percent_of_the_mean_size": 27.1, "mean_absolute_difference_in_changes_between_members_as_percent_of_their_mean_size": 32.6}, "HSE06-D3 against r²SCAN+rVV10": {"on_each_member's_sign": {"agree": 4, "disagree": 0}, "on_each_pair's_order": {"agree": 5, "disagree": 0, "too_close_to_tell": 1}, "mean_difference": -0.065, "mean_absolute_difference_as_percent_of_the_mean_size": 5.2, "mean_absolute_difference_in_changes_between_members_as_percent_of_their_mean_size": 1.0}, "ωB97M-V against r²SCAN+rVV10": {"on_each_member's_sign": {"agree": 4, "disagree": 0}, "on_each_pair's_order": {"agree": 5, "disagree": 0, "too_close_to_tell": 1}, "mean_difference": -0.0675, "mean_absolute_difference_as_percent_of_the_mean_size": 5.4, "mean_absolute_difference_in_changes_between_members_as_percent_of_their_mean_size": 6.6}}}]}